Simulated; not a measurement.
{"series": "Core-level shifts of O in SiGe, ordered as zinc blende (the real alloy is random)", "what_changes": "its site, its partner and the charge", "about": "These values are gathered from the members' own records, and the series may have further members that aren't given here. A pair of members is compared in the methods that have both. The methods disagree on it if two put it in opposite orders, each by more than any stated margin, and it's otherwise too close to tell if one is within that margin. Signs are counted likewise. A percentage is null where the mean size is within the margin. Agreement between methods doesn't show that they're right.", "quantities": [{"quantity": "its O 1s shift, against the line of O_i(0) in the same crystal, in eV", "methods_and_checks": ["Each is a ΔSCF shift in VASP, with a whole core hole, on r²SCAN's structure in a cell of 216 sites, and is positive for a higher binding energy. A small v is a vacancy. This method missed its lab check: r²SCAN's shifts of hosts' atoms were a mean 56% off those measured for the same bonds at surfaces, at interfaces and in films, mostly too large at charged defects and too small at neutral ones, and its shifts of guests were 89% off. That of Si–H in silicon had the wrong sign, and no metal's line was checked. With one k-point, atoms that should be alike beside a deep defect in silicon can differ in their places and shifts, and the most shifted of them is the one given. This host's narrow gap probably gives it the same error."], "members": [{"member": "B_Ge–O_i(-1)", "note": "The O has 1 B at 1.41 Å and 1 Si at 1.59 Å.", "r²SCAN": 0.21, "HSE06": 0.17, "PBEsol": 0.25}, {"member": "B_Si–O_i(-1)", "note": "The O has 1 Si at 1.60 Å and 1 Ge at 1.81 Å.", "r²SCAN": -0.37, "HSE06": -0.38, "PBEsol": -0.35}, {"member": "F_i–O_i(+1)", "note": "The O has 1 Si at 1.61 Å and 1 Ge at 1.85 Å.", "r²SCAN": 0.73, "HSE06": 0.76, "PBEsol": 0.64}, {"member": "F_i–O_i(-1)", "note": "The O has 1 Si at 1.63 Å and 1 Ge at 1.82 Å.", "r²SCAN": -0.45, "HSE06": -0.45, "PBEsol": -0.39}, {"member": "Ga_Si–O_i(-1)", "note": "The O has 1 Si at 1.61 Å and 1 Ge at 1.82 Å.", "r²SCAN": -0.38, "HSE06": -0.39, "PBEsol": -0.35}, {"member": "H_i–O_i(+1)", "note": "The O has 1 H at 0.98 Å, 1 Si at 1.73 Å and 1 Ge at 1.94 Å.", "r²SCAN": 3.01, "HSE06": 3.07, "PBEsol": 2.78}, {"member": "H_i–O_i(-1)", "note": "The O has 1 Si at 1.64 Å and 1 Ge at 1.83 Å.", "r²SCAN": -0.5, "HSE06": -0.5, "PBEsol": -0.42}, {"member": "O_i–O_i(0), its first O", "note": "The O has 1 Si at 1.61 Å and 1 Ge at 1.82 Å.", "r²SCAN": 0.21, "HSE06": 0.22, "PBEsol": 0.19}, {"member": "O_i–O_i(0), its second O", "note": "The O has 1 Si at 1.62 Å and 1 Ge at 1.84 Å.", "r²SCAN": -0.05, "HSE06": -0.04, "PBEsol": -0.02}, {"member": "P_Ge–O_i(+1)", "note": "The O has 1 Si at 1.60 Å and 1 Ge at 1.81 Å.", "r²SCAN": 0.46, "HSE06": 0.48, "PBEsol": 0.43}, {"member": "P_Ge–O_i(-1)", "note": "The O has 2 Si at 1.72 to 1.73 Å.", "r²SCAN": -0.86, "HSE06": -0.88, "PBEsol": -0.72}, {"member": "Sb_Si–O_i(-1)", "note": "The O has 2 Si at 1.75 to 1.76 Å.", "r²SCAN": -1.0, "HSE06": -1.03, "PBEsol": -0.85}, {"member": "v_Ge–O_i(0)", "note": "The O has 2 Si at 1.69 Å. With the hole the far atoms feel only part of the charge that they do of a hole in the perfect crystal (62% in PBEsol). So some charge may have fallen towards that hole, or another final state may lie close by, and this shift is less sure.", "r²SCAN": 0.89, "HSE06": 0.92, "PBEsol": 0.81}], "agreement": {"margin": 0.1, "all methods": {"on_each_member's_sign": {"agree": 12, "disagree": 0, "too_close_to_tell": 1}, "on_each_pair's_order": {"agree": 71, "disagree": 0, "too_close_to_tell": 7}}, "HSE06 against r²SCAN": {"on_each_member's_sign": {"agree": 12, "disagree": 0, "too_close_to_tell": 1}, "on_each_pair's_order": {"agree": 73, "disagree": 0, "too_close_to_tell": 5}, "mean_difference": 0.00385, "mean_absolute_difference_as_percent_of_the_mean_size": 3.0, "mean_absolute_difference_in_changes_between_members_as_percent_of_their_mean_size": 2.9}, "PBEsol against r²SCAN": {"on_each_member's_sign": {"agree": 12, "disagree": 0, "too_close_to_tell": 1}, "on_each_pair's_order": {"agree": 71, "disagree": 0, "too_close_to_tell": 7}, "mean_difference": 0.00769, "mean_absolute_difference_as_percent_of_the_mean_size": 11.0, "mean_absolute_difference_in_changes_between_members_as_percent_of_their_mean_size": 10.6}}}]}